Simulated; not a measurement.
{"subject": "Diffusion of the Al interstitial along the Σ3 (111)[1-10] symmetric tilt boundary of RuAl (CsCl type)", "series": ["Interstitials diffusing along the Σ3 (111)[1-10] symmetric tilt boundary of RuAl (CsCl type), in which the moving element changes", "Diffusion of the Al interstitial along grain boundaries of RuAl (CsCl type), in which the boundary changes"], "method": "Plane-wave PAW r²SCAN, at a cutoff of 450 eV, with no spin–orbit coupling, zero-point energy, tunnelling or entropy. The periodic cell has 112 sites and one defect, 8.4 Å from its images. Its size is fixed, as are the atoms at its second boundary, 12.5 Å away. The perfect crystal's cell has 128 sites, and meshes that are about as dense. The perfect crystal's lowest form was also relaxed in r²SCAN in a cell of 432 sites. That changes its lowest energy by -0.10 eV in r²SCAN, and the segregation energies count from there. PBEsol and RPBE take r²SCAN's change. The perfect crystal's barriers are still the smaller cell's. A learned potential proposed the defect's forms and the hops between them, some of several atoms at once, within about 4.5 Å of the boundary. An optimiser of ours then relaxed on r²SCAN's forces the forms that might be lowest, and the forms and saddles of the lowest routes, aiming at 0.03 eV/Å, on 6 k-points and with a Gaussian smearing of 0.25 eV. Those runs had no spin. Each relaxed hop was traced from end to end, in steps that move no atom by more than about 1 Å, so a short one may have no points but its ends and its top. No frequencies were calculated. Each energy is a single point on 39 k-points, with a search for lower electronic states, extrapolated from a smearing of 0.15 eV. There the program solves a few k-points and interpolates to the rest, and the search's trials take a coarser mesh. The other methods are such single points on r²SCAN's deciding structures, on 39 k-points, scaled to their own volume of RuAl: PBEsol (360 eV, lengths × 0.9975) and RPBE (360 eV, lengths × 1.0131). Lengths, charges and moments are r²SCAN's. A route is a chain of hops that carries the defect on without end, at least partly along the named direction, and its migration barrier is its highest point over that defect's lowest form. Forms with Al on the other element's site, beside an extra atom of that, were sought too, and a barrier counts from one if it's lowest. Hops to them weren't sought systematically, though any that turned up count, and that atom wasn't followed away. The clean boundary has the crystal's composition, and a strongly bound defect may mean that a real one doesn't. Each migration barrier counts from the lowest state in its own cell, so where the boundary binds the mover it can have a higher one than the crystal and still carry more.", "known_errors": "In random cases without a gap, a second search, twice as hard and on another potential, changed the easiest direction's value by 0.03 eV on average (2% of the mean value), and by over 0.1 eV in 4 of 32, and the other direction's by 0.02 eV on average (1% of the mean value), and by over 0.1 eV in 3 of 32. In tests, mostly of metals' grain boundaries, a new search in a cell of about twice the area changed the easiest direction's value by 0.15 eV on average (8% of the mean value), and by over 0.1 eV in 7 of 12, and the other direction's by 0.13 eV on average (6% of the mean value), and by over 0.1 eV in 3 of 11. One ordered boundary or interface at 0 K isn't a real one, which is more disordered and has many routes. ", "lab_check": "Too few measurements could be compared to pass or fail our migration barriers in conducting compounds. The mean error of r²SCAN was 1.56 eV for 3 loosely measured activation energies of guests in films of TiN (205% of their size, with all of ours too high). Such measurements disagree widely, and a film may have open gaps between its grains.", "clean_boundary": {"method": "r²SCAN", "crystal": "CsCl type", "sigma": 3, "disorientation_deg": 60.0, "energy_J_m2": 1.557, "excess_volume_A": 0.43, "roomiest_hole_radius_A": 2.08, "roomiest_hole_radius_in_the_bulk_A": 1.67, "repeat_in_coincidence_cells": 1, "found_by": "A search of 1,140 trials on interatomic potentials, ranked by the learned PET-MAD, varied the grains' slide, the boundary's number of atoms and its repeat, at the crystal's composition. r²SCAN relaxed the lowest candidates, and this is the lowest of those that ended soundly, or the simplest that ties with it."}, "doubts": ["Some of these results are doubtful; see the notes after them."], "in_the_perfect_crystal": [{"defect": "the Al interstitial", "searched": {"PET-MAD": {"starts": 105, "forms": 3, "paths": 252}, "r²SCAN": {"forms": 2, "paths": 1, "further_tops_looked_at": 9}}, "forms": [{"form": "A", "antisites": ["Al on Ru"], "atoms_between_sites": ["Ru", "Ru"], "Al_atom_farthest_off_a_site": {"neighbours_A": {"Ru": [2.23, 2.41], "Al": [2.54, 2.54, 2.54, 2.54]}, "next_atom_beyond_those_A": 2.9, "Voronoi_volume_A3": 13.3, "from_the_nearest_Al_site_A": 2.28, "Bader_charge_e": 1.49}, "host_atoms_well_off_their_sites": 3, "over_the_lowest_form_eV": {"r²SCAN": 0.0}}, {"form": "B", "atoms_between_sites": ["Al", "Al"], "Al_atom_farthest_off_a_site": {"neighbours_A": {"Al": [2.16, 2.49, 2.49], "Ru": [2.22, 2.22, 2.68, 2.68, 2.68, 2.68]}, "next_atom_beyond_those_A": 3.15, "Voronoi_volume_A3": 11.6, "from_the_nearest_Al_site_A": 1.13}, "host_atoms_well_off_their_sites": 2, "over_the_lowest_form_eV": {"r²SCAN": 0.44}}], "main_hops": [{"hop": 1, "between_forms": ["A", "B"], "atoms_that_move_A": [["Al", 1.31], ["Ru", 1.29], ["Ru", 0.9], ["Al", 0.81]], "Al_at_the_top": {"neighbours_A": {"Ru": [2.24, 2.28, 2.66, 2.66], "Al": [2.24, 2.48, 2.48, 2.77]}, "next_atom_beyond_those_A": 3.03, "Voronoi_volume_A3": 12.2, "moment_muB": 0.01}, "top_over_its_two_ends_eV": {"r²SCAN": [0.53, 0.1]}, "top_over_the_lowest_form_eV": {"r²SCAN": 0.53}}], "lowest_route_in_any_direction": {"hops_in_a_repeat": 2, "repeat_A": 4.21, "highest_hop": 1, "migration_barrier_eV": {"r²SCAN": 0.53, "PBEsol": 0.33, "RPBE": 0.38}}}], "at_the_boundary": [{"defect": "the Al interstitial", "searched": {"PET-MAD": {"starts": 156, "forms": 18, "paths": 213}, "r²SCAN": {"forms": 8, "paths": 1}}, "forms": [{"form": "A", "antisites": ["Al on Ru", "Al on Ru"], "atoms_between_sites": ["Ru", "Ru"], "Al_atom_farthest_off_a_site": {"height_A": 1.27, "neighbours_A": {"Ru": [2.43, 2.47, 2.57, 2.66, 2.72, 2.73], "Al": [2.58, 2.67, 2.78, 2.82, 2.89, 2.93]}, "next_atom_beyond_those_A": 4.02, "Voronoi_volume_A3": 13.6, "from_the_nearest_Al_site_A": 2.49, "Bader_charge_e": 1.8}, "host_atoms_well_off_their_sites": 4, "over_the_lowest_form_eV": {"r²SCAN": 0.0}}, {"form": "B", "antisites": ["Al on Ru"], "atoms_between_sites": ["Ru"], "Al_atom_farthest_off_a_site": {"height_A": 1.25, "neighbours_A": {"Ru": [2.43, 2.54, 2.72, 2.72, 2.75], "Al": [2.59, 2.67, 2.67, 2.78, 2.8, 2.84, 2.84]}, "next_atom_beyond_those_A": 4.06, "Voronoi_volume_A3": 13.9, "from_the_nearest_Al_site_A": 2.48, "Bader_charge_e": 1.7}, "host_atoms_well_off_their_sites": 2, "over_the_lowest_form_eV": {"r²SCAN": 0.03}}, {"form": "C", "atoms_between_sites": ["Al"], "Al_atom_farthest_off_a_site": {"height_A": 0.0, "neighbours_A": {"Al": [2.39, 2.39, 2.61, 2.61, 2.61], "Ru": [2.63, 2.63, 2.63, 2.63, 2.63, 2.63]}, "next_atom_beyond_those_A": 3.69, "Voronoi_volume_A3": 12.5, "from_the_nearest_Al_site_A": 1.96}, "host_atoms_well_off_their_sites": 1, "over_the_lowest_form_eV": {"r²SCAN": 0.46}}], "main_hops": [{"hop": 1, "between_forms": ["C", "C"], "atoms_that_move_A": [["Al", 2.35], ["Al", 2.35]], "Al_at_the_top": {"height_A": 0.0, "neighbours_A": {"Ru": [2.43, 2.43, 2.52, 2.52], "Al": [2.49, 2.49, 2.5]}, "next_atom_beyond_those_A": 3.0, "Voronoi_volume_A3": 14.1, "Bader_charge_e": 1.82}, "top_over_its_two_ends_eV": {"r²SCAN": [1.45, 1.45]}, "top_over_the_lowest_form_eV": {"r²SCAN": 1.91}}], "lowest_route_along_[1-10]": {"hops_in_a_repeat": 1, "repeat_A": {"[1-10]": 4.22, "[11-2]": 0.0}, "highest_hop": 1, "migration_barrier_eV": {"r²SCAN": 1.91, "PBEsol": 1.8, "RPBE": 1.66}}, "lowest_route_along_[11-2]": {"hops_in_a_repeat": 1, "repeat_A": {"[1-10]": 2.11, "[11-2]": 3.65}, "highest_hop": 1, "migration_barrier_eV": {"r²SCAN": 1.91, "PBEsol": 1.8, "RPBE": 1.66}}}], "result": {"in the perfect crystal": {"migration_barrier_eV": {"r²SCAN": 0.53, "PBEsol": 0.33, "RPBE": 0.38}}, "along [1-10]": {"migration_barrier_eV": {"r²SCAN": 1.91, "PBEsol": 1.8, "RPBE": 1.66}}, "along [11-2]": {"migration_barrier_eV": {"r²SCAN": 1.91, "PBEsol": 1.8, "RPBE": 1.66}}, "segregation_energy_eV_negative_if_bound": {"r²SCAN": -3.81, "PBEsol": -4.22, "RPBE": -3.73}, "easiest_top_over_the_lowest_state_in_the_perfect_crystal_eV": {"r²SCAN": -1.91, "PBEsol": -2.42, "RPBE": -2.07}, "easiest_direction_less_the_perfect_crystal_eV": {"r²SCAN": 1.37, "PBEsol": 1.46, "RPBE": 1.28}, "agreement": "The methods agree on the sign. In r²SCAN, PBEsol and RPBE the migration barrier is higher along the boundary. They span 0.18 eV, or 12% of the largest.", "with_the_segregation_energy_counted": {"about": "That difference plus the segregation energy is the change in the activation energy of the flux that this defect carries, while it's dilute and in equilibrium with the perfect crystal. A strongly bound one soon fills its sites, and then gains less. Another defect may carry more.", "easiest_direction_less_the_perfect_crystal_eV": {"r²SCAN": -2.44, "PBEsol": -2.75, "RPBE": -2.45}, "agreement": "The methods agree on the sign. In r²SCAN, PBEsol and RPBE that flux has a lower activation energy along the boundary. They span 0.31 eV, or 11% of the largest."}, "log10_rates": {"about": "The common logarithm of (kT/h) exp(−E/kT), per second, with that migration barrier as E. The prefactor is assumed, and entropies and correlation are left out, so it may be off by a few powers of ten. It's for a defect that is already there.", "at_100_C": {"easiest direction": {"r²SCAN": -12.9, "PBEsol": -11.4, "RPBE": -9.5, "spread": 3.4}, "perfect crystal": {"r²SCAN": 5.7, "PBEsol": 8.4, "RPBE": 7.8, "spread": 2.7}}, "at_400_C": {"easiest direction": {"r²SCAN": -1.2, "PBEsol": -0.3, "RPBE": 0.7, "spread": 1.9}, "perfect crystal": {"r²SCAN": 9.2, "PBEsol": 10.7, "RPBE": 10.3, "spread": 1.5}}}}, "structures": {"of": "the Al interstitial, at the boundary, relaxed in r²SCAN", "cell_A": [[8.4373, 0.0, 0.0], [4.2186, 7.3069, 0.0], [0.0, 0.0, 24.9677]], "boundary_at_z_A": 12.48, "symbols": "Ru Ru Ru Ru Ru Ru Ru Ru Al Al Al Al Al Al Al Al Al Al Al Al Ru Ru Ru Ru Ru Ru Ru Ru Ru Ru Ru Ru Ru Ru Ru Ru Ru Ru Ru Ru Ru Ru Ru Ru Ru Ru Ru Ru Ru Ru Ru Ru Ru Ru Ru Ru Ru Ru Ru Ru Ru Ru Ru Ru Ru Ru Ru Ru Al Al Al Al Al Al Al Al Al Al Al Al Al Al Al Al Al Al Al Al Al Al Al Al Al Al Al Al Al Al Al Al Al Al Al Al Al Al Al Al Al Al Al Al Al", "lowest_form_A": [[2.11, 0.0, 1.16], [2.11, 0.0, 23.81], [4.22, 3.65, 1.16], [4.22, 3.65, 23.81], [6.33, 0.0, 1.16], [6.33, 0.0, 23.81], [8.44, 3.65, 1.16], [8.44, 3.65, 23.81], [4.22, 1.22, 0.0], [2.11, 2.44, 1.96], [2.11, 2.44, 23.01], [6.33, 4.87, 0.0], [4.22, 6.09, 1.96], [4.22, 6.09, 23.01], [8.44, 1.22, 0.0], [6.33, 2.44, 1.96], [6.33, 2.44, 23.01], [10.55, 4.87, 0.0], [8.44, 6.09, 1.96], [8.44, 6.09, 23.01], [4.22, 1.22, 2.6], [2.12, 2.45, 4.47], [2.11, 0.01, 6.19], [4.22, 1.24, 8.0], [2.25, 2.37, 9.88], [0.0, 1.14, 12.24], [2.11, 0.01, 13.64], [2.12, 2.45, 15.28], [4.22, 1.19, 17.04], [2.11, -0.02, 18.75], [2.11, 2.42, 20.5], [4.22, 1.21, 22.36], [6.33, 4.87, 2.6], [4.22, 6.1, 4.46], [4.22, 3.68, 6.21], [6.32, 4.9, 7.97], [4.22, 6.2, 9.94], [4.22, 3.74, 11.29], [4.22, 3.6, 13.68], [4.22, 6.02, 15.29], [6.33, 4.86, 17.06], [4.22, 3.64, 18.77], [4.22, 6.07, 20.5], [6.33, 4.87, 22.36], [8.44, 1.22, 2.59], [6.32, 2.45, 4.47], [6.33, 0.01, 6.19], [8.44, 1.24, 7.76], [6.18, 2.37, 9.88], [4.22, 1.19, 11.81], [6.32, 0.01, 13.65], [6.31, 2.45, 15.28], [8.44, 1.19, 17.12], [6.33, -0.02, 18.75], [6.32, 2.42, 20.5], [8.44, 1.21, 22.36], [10.54, 4.87, 2.6], [8.44, 6.11, 4.47], [8.44, 3.68, 6.23], [10.55, 4.9, 7.97], [8.44, 6.24, 9.95], [8.44, 3.7, 11.32], [8.44, 3.59, 13.69], [8.44, 6.02, 15.26], [10.54, 4.86, 17.06], [8.44, 3.64, 18.77], [8.44, 6.08, 20.5], [10.55, 4.87, 22.36], [2.12, 0.01, 3.72], [4.22, 1.23, 5.37], [2.14, 2.46, 7.07], [2.11, 0.02, 8.64], [2.16, 2.51, 12.63], [4.22, 1.15, 14.47], [2.11, -0.02, 16.2], [2.12, 2.42, 17.9], [4.22, 1.2, 19.64], [2.11, -0.01, 21.23], [4.22, 3.66, 3.73], [6.33, 4.88, 5.33], [4.22, 6.09, 7.07], [4.22, 3.68, 8.7], [6.36, 4.82, 10.45], [4.22, 5.96, 12.68], [6.33, 4.88, 14.49], [4.22, 3.63, 16.28], [4.22, 6.06, 17.9], [6.33, 4.86, 19.66], [4.22, 3.64, 21.25], [6.32, 0.01, 3.72], [8.44, 1.24, 5.23], [6.29, 2.46, 7.07], [6.33, 0.02, 8.64], [8.44, 1.42, 10.0], [6.28, 2.51, 12.62], [8.44, 1.16, 14.69], [6.32, -0.02, 16.2], [6.32, 2.42, 17.9], [8.44, 1.2, 19.68], [6.33, -0.01, 21.23], [8.44, 3.67, 3.74], [10.54, 4.88, 5.33], [8.44, 6.13, 7.1], [8.44, 3.72, 8.72], [10.51, 4.82, 10.45], [8.44, 6.04, 12.66], [10.54, 4.88, 14.49], [8.44, 3.62, 16.28], [8.44, 6.07, 17.9], [10.54, 4.86, 19.66], [8.44, 3.64, 21.24], [2.1, 0.07, 11.21], [6.34, 0.07, 11.22]], "top_of_the_easiest_route_A": [[2.11, 0.0, 1.16], [2.11, 0.0, 23.81], [4.22, 3.65, 1.16], [4.22, 3.65, 23.81], [6.33, 0.0, 1.16], [6.33, 0.0, 23.81], [8.44, 3.65, 1.16], [8.44, 3.65, 23.81], [4.22, 1.22, 0.0], [2.11, 2.44, 1.96], [2.11, 2.44, 23.01], [6.33, 4.87, 0.0], [4.22, 6.09, 1.96], [4.22, 6.09, 23.01], [8.44, 1.22, 0.0], [6.33, 2.44, 1.96], [6.33, 2.44, 23.01], [10.55, 4.87, 0.0], [8.44, 6.09, 1.96], [8.44, 6.09, 23.01], [4.22, 1.22, 2.6], [2.11, 2.43, 4.46], [2.11, 0.0, 6.2], [4.22, 1.23, 7.86], [2.09, 2.43, 9.83], [2.1, -0.08, 11.27], [2.1, -0.08, 13.7], [2.09, 2.43, 15.14], [4.22, 1.23, 17.11], [2.11, 0.0, 18.77], [2.11, 2.43, 20.5], [4.22, 1.22, 22.37], [6.33, 4.87, 2.6], [4.22, 6.09, 4.46], [4.22, 3.65, 6.2], [6.33, 4.87, 7.91], [4.24, 6.12, 9.76], [4.21, 3.65, 11.26], [4.21, 3.65, 13.71], [4.24, 6.12, 15.21], [6.33, 4.87, 17.06], [4.21, 3.65, 18.77], [4.22, 6.09, 20.51], [6.33, 4.87, 22.37], [8.44, 1.22, 2.6], [6.33, 2.44, 4.46], [6.33, 0.0, 6.2], [8.44, 1.22, 7.94], [6.36, 2.44, 9.76], [6.3, -0.01, 11.3], [6.3, -0.02, 13.67], [6.36, 2.44, 15.21], [8.44, 1.22, 17.02], [6.33, 0.0, 18.77], [6.33, 2.44, 20.51], [8.44, 1.22, 22.36], [10.55, 4.87, 2.6], [8.43, 6.09, 4.46], [8.44, 3.65, 6.2], [10.55, 4.87, 7.86], [8.41, 6.08, 9.72], [8.36, 3.69, 11.27], [8.36, 3.69, 13.7], [8.41, 6.08, 15.25], [10.55, 4.87, 17.11], [8.44, 3.65, 18.77], [8.43, 6.09, 20.51], [10.55, 4.87, 22.37], [2.11, -0.0, 3.72], [4.22, 1.22, 5.29], [2.1, 2.43, 7.08], [2.11, 0.02, 8.68], [4.28, 1.18, 10.26], [4.28, 1.18, 14.71], [2.11, 0.02, 16.28], [2.1, 2.43, 17.88], [4.22, 1.22, 19.68], [2.11, -0.0, 21.24], [4.22, 3.65, 3.73], [6.33, 4.87, 5.31], [4.23, 6.1, 7.07], [4.22, 3.66, 8.69], [6.3, 4.86, 10.42], [4.16, 6.06, 12.48], [6.3, 4.86, 14.55], [4.22, 3.66, 16.28], [4.23, 6.1, 17.9], [6.32, 4.87, 19.66], [4.22, 3.65, 21.24], [6.33, 0.0, 3.73], [8.44, 1.22, 5.33], [6.34, 2.44, 7.07], [6.33, 0.0, 8.69], [8.44, 1.22, 10.52], [6.27, 2.41, 12.48], [8.43, 1.22, 14.45], [6.33, 0.0, 16.28], [6.34, 2.44, 17.9], [8.44, 1.22, 19.64], [6.33, 0.0, 21.24], [8.44, 3.65, 3.72], [10.55, 4.87, 5.29], [8.43, 6.09, 7.06], [8.45, 3.65, 8.68], [10.54, 4.95, 10.26], [8.42, 6.08, 12.48], [10.54, 4.95, 14.71], [8.45, 3.65, 16.28], [8.43, 6.09, 17.91], [10.55, 4.87, 19.68], [8.44, 3.65, 21.24], [2.02, 3.83, 12.48], [3.27, 1.66, 12.48]]}, "notes_on_the_results": {"doubts": ["For the Al interstitial, at the boundary: its lowest form has an atom on another element's site, and might come apart.", "For the Al interstitial, in the perfect crystal: its lowest form has an atom on another element's site, and might come apart.", "For the Al interstitial, in the perfect crystal: its route in any direction passes a form with an atom on another element's site, and such routes weren't sought systematically."]}, "run_times": ["search for forms and paths on the learned potential PET-MAD (113 atoms): 1,702 s on 16 vCPUs (AMD EPYC).", "r²SCAN relaxations of forms, paths and saddles in the DFT code, 13 runs (113 to 129 atoms): 92 to 1,612 s each on 8 vCPUs (AMD EPYC, Intel Xeon).", "search for forms and paths on the learned potential PET-MAD, 8 runs (113 to 129 atoms): 2 to 4,533 s each on 8 vCPUs (AMD EPYC).", "r²SCAN single point, with a search for lower electronic states, in the DFT code, 9 runs (112 to 113 atoms): 464 to 1,015 s each on 8 vCPUs (AMD EPYC, AMD EPYC 9755).", "r²SCAN single point, with a search for lower electronic states, in the DFT code, in which at least one calculation stopped for want of memory (113 atoms): 897 s on 8 vCPUs (AMD EPYC).", "r²SCAN single point, with a search for lower electronic states, in the DFT code, 5 runs (113 to 129 atoms): 28 to 52 s each on one H200.", "PBEsol stresses of the perfect crystal, for its lattice, in the DFT code (2 atoms): 5 s on 16 vCPUs (AMD EPYC).", "PBEsol single point, with a search for lower electronic states, in the DFT code, 4 runs (112 to 113 atoms): 192 to 400 s each on 8 vCPUs (AMD EPYC, AMD EPYC 9755).", "RPBE stresses of the perfect crystal, for its lattice, in the DFT code (2 atoms): 5 s on 16 vCPUs (AMD EPYC).", "RPBE single point, with a search for lower electronic states, in the DFT code, 4 runs (112 to 113 atoms): 218 to 352 s each on 8 vCPUs (AMD EPYC, AMD EPYC 9755).", "PBEsol single point, with a search for lower electronic states, in the DFT code, 3 runs (128 to 129 atoms): 17 to 19 s each on one H200.", "RPBE single point, with a search for lower electronic states, in the DFT code, 3 runs (128 to 129 atoms): 17 to 24 s each on one H200.", "r²SCAN relaxation (129 atoms): 191 s on 8 vCPUs (Intel Xeon).", "r²SCAN single point, with a search for lower electronic states, in the DFT code, 3 runs (129 to 433 atoms): 35 to 218 s each on one H100.", "r²SCAN relaxation (433 atoms): 22 s on one H100."]}